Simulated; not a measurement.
{"formula": "Ba2TiSe2S2", "space_group": "I4/mmm", "property": "effective masses", "method": {"name": "r²SCAN+rVV10 without spin–orbit coupling or phonons, as the bare bands' conductivity masses, averaged over each edge's carriers at 300 K", "program": "The DFT code and BoltzTraP2 26.3.1", "known_error": "Our tests don't cover masses that fail their checks, or that are from a gap under 0.1 eV."}, "notes": ["Carrier masses, by BoltzTraP2 on the DFT code's bands in r²SCAN+rVV10 without spin–orbit coupling, whose gap is 0.05 eV. They are averaged over the carriers in all of a band edge's valleys at 300 K, with one relaxation time. The figures in these notes are only a guide, and aren't given as values.", "Values are capped at 50 mₑ. A heavier mass is only rough, and the interpolation's noise can make it far too light."], "caution": "Some of these results are doubtful; see the notes after them.", "values": {"electron_mass_mₑ": null, "hole_mass_mₑ": null}, "structure": {"cell": {"a": 4.782, "c": 16.252}, "sites": [["Ba", "4e", 0, 0, 0.3616], ["Ti", "2a", 0, 0, 0], ["Se", "4e", 0, 0, 0.1615], ["S", "4c", 0, 0.5, 0]], "relaxed_in": "r²SCAN+rVV10", "starting_structure": "a guess, made by putting other elements into another crystal's structure, and relaxing or resizing it with learned potentials"}, "ground_state": {"method": "r²SCAN+rVV10", "program": "dft", "energy_above_hull_meV_per_atom": 0, "magnetic_order": "none"}, "notes_on_the_results": {"notes": ["Electrons, whose edge lies at Γ: 0.17 mₑ in the ab plane and 3600 along c, with a harmonic mean of 0.26. Their density-of-states mass, with all bands and valleys, is 0.87 mₑ. At the edge's own wavevector, the next band lies 0.81 eV higher. Among the states within 0.1 eV of the edge, that vertical distance falls to about 0.71 eV.", "Holes, whose edge lies at Γ: 2.15 mₑ in the ab plane and 0.31 along c, with a harmonic mean of 0.72. Their density-of-states mass, with all bands and valleys, is 1.17 mₑ. At the edge's own wavevector, the next band lies 0.15 eV lower. Among the states within 0.1 eV of the edge, that vertical distance falls to about 0.08 eV.", "With a gap under 0.1 eV the masses are unsure, since a slight error in the levels could close it, or change a light mass greatly.", "The remaining notes are on the crystal's structure and ground state.", "In r²SCAN+rVV10, a gap as narrow as this crystal's is often half the real one, or less."]}, "run_times": {"this_property": ["r²SCAN+rVV10 single point with band energies, 2 runs (7 atoms, 243 k-points): 8 s (bands at 1 k-point) and 13 s (bands at 38 k-points) on 4 vCPUs (AMD EPYC).", "r²SCAN+rVV10 single point with band energies, 5 runs (7 atoms, 243 k-points): from 7 s (bands at 244 k-points) to 14 s (bands at 320 k-points) on 16 vCPUs (AMD EPYC), summing to 49 s.", "BoltzTraP2, band interpolation and Boltzmann transport (7 atoms, 4 bands, 645 irreducible k-points): 18 s on 4 vCPUs (AMD EPYC).", "Together these used 16 vCPU-minutes."]}}